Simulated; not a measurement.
{"series": "Core-level shifts of the host's atoms around a guest on a site of B next to Si on a site of B in zinc-blende BAs", "what_changes": "the guest and the charge, and with them at times the shape or the kind of site", "about": "These values are gathered from the members' own records, and the series may have further members that aren't given here. A pair of members is compared in the methods that have both. The methods disagree on it if two put it in opposite orders, each by more than any stated margin, and it's otherwise too close to tell if one is within that margin. Signs are counted likewise. A percentage is null where the mean size is within the margin. Agreement between methods doesn't show that they're right.", "quantities": [{"quantity": "the As 3d shift of any As that is bonded to H, or else of the defect's own As, or else of the one whose bonds it changes most, or if our count of bonds finds none, of the one within 5.5 Å that has the largest initial-state shift, against its own site in the perfect crystal (or, if it's on none, the mean of the sites), in eV", "methods_and_checks": ["Each is a ΔSCF shift in VASP, with a whole core hole, on r²SCAN's structure in a cell of 216 sites, and is positive for a higher binding energy. A small v is a vacancy. This method missed its lab check: r²SCAN's shifts of hosts' atoms were a mean 56% off those measured for the same bonds at surfaces, at interfaces and in films, mostly too large at charged defects and too small at neutral ones, and its shifts of guests were 89% off. That of Si–H in silicon had the wrong sign, and no metal's line was checked. This PAW file for As freezes the shallow 3d shell that holds the hole, which can put its shifts off, above all beside O or F. With one k-point, atoms that should be alike beside a deep defect in silicon can differ in their places and shifts, and the most shifted of them is the one given. This host has shown the same error."], "members": [{"member": "Be_B–Si_B(0)", "note": "The As is on or near a site of its own, 2.1 Å from the nearest part of the defect, and has 2 B at 2.04 Å, 1 Be at 2.13 Å and 1 Si at 2.26 Å. Another As's initial-state shift in r²SCAN is the other way, +0.28 eV against this one's -0.38.", "r²SCAN": -0.37, "HSE06": -0.36, "PBEsol": -0.34}, {"member": "Si_B–Si_B(0)", "note": "The As is on or near a site of its own, 2.3 Å from the nearest part of the defect, and has 2 B at 1.99 Å and 2 Si at 2.27 to 2.28 Å.", "r²SCAN": -0.57, "HSE06": -0.61, "PBEsol": -0.49}], "agreement": {"margin": 0.1, "all methods": {"on_each_member's_sign": {"agree": 2, "disagree": 0}, "on_each_pair's_order": {"agree": 1, "disagree": 0}}, "HSE06 against r²SCAN": {"on_each_member's_sign": {"agree": 2, "disagree": 0}, "on_each_pair's_order": {"agree": 1, "disagree": 0}, "mean_difference": -0.015, "mean_absolute_difference_as_percent_of_the_mean_size": 5.3, "mean_absolute_difference_in_changes_between_members_as_percent_of_their_mean_size": 25.0}, "PBEsol against r²SCAN": {"on_each_member's_sign": {"agree": 2, "disagree": 0}, "on_each_pair's_order": {"agree": 1, "disagree": 0}, "mean_difference": 0.055, "mean_absolute_difference_as_percent_of_the_mean_size": 11.7, "mean_absolute_difference_in_changes_between_members_as_percent_of_their_mean_size": 25.0}}}]}